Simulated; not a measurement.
{"material": "P6₄22 TaSi₂(10-10) on I-42m Cu₂ZnGeS₄(110)", "family": "metals on semiconductors and insulators", "design": {"substrate": "Cu2ZnGeS4", "film": "TaSi2", "fit": 1}, "method": "One abrupt interface between two stoichiometric slabs in vacuum, at 0 K, with the film strained to the substrate. Indices are on the axes of each space group's standard setting. Each crystal was relaxed beforehand in r²SCAN+rVV10 in VASP. The learned potential PET-MAD ranked its faces and endings, and with D3 chose the arrangement, and but for magnetic metals and some other magnets set the film's thinning and inner displacements and each slab's far face, which DFT holds as they are. r²SCAN+rVV10 in our DFT code (PAW, 480 eV, dipole correction) relaxed up to 6 Å on each side of the interface, and the same atoms of each slab alone, for up to three pairs of endings. The values are those of the pair with the highest work of separation less the cost of its two cuts, which is the potential's less what the bare slabs gain in DFT. Band edges are those of the unstrained bulk crystals in HSE06, plus any spin–orbit shift from r²SCAN in VASP, lined up by the atoms' potentials in each slab's middle, and followed to the interface along any field there.", "check_against_measurements": {"summary": "The barriers were compared with published measurements on 249 pairs, whatever face was measured and with a pair's two barriers related by its measured gap, and were 0.45 eV off for electrons and 0.53 for holes (root mean square), with the largest misses on wide gaps. Their differences between two substrates under one metal beat predicting none, though for electrons only narrowly without the gaps of over 5 eV, but those between two metals on one substrate didn't: they were 0.44 eV off against 0.38, though 70% of those measured at 0.2 eV or more had the right sign. The works were compared with those of 62 pairs, mostly from liquid drops on ceramics or glass and then raised by 28% (the median by which the solid metals' calculated surface energies exceed their liquids' measured surface tensions), and were 0.76 J/m² too high on average, most of all on nitrides, SiC and diamond, and their differences were worse than predicting none (1.04 against 0.54 J/m²). The dipole is unchecked. Where two metals' barriers were calculated to differ by 0.65 eV or more, the measured difference was typically a third of that, so a ranking of metals is the calculation's, and may not hold in real contacts. The 25 electron barriers that were calculated at 0.6 eV or less, with 1.5 eV or more for holes, were 0.5 eV too low on average. About a fifth of the library was added after this comparison: most of its magnets, ordered alloys and semimetals, every crystal of over 24 atoms, and those with Pr, Nd or a noble gas. Eleven electron barriers with those metals, seven of them Cr's, were then 0.77 eV off, or 0.43 without Cr on BN, which was 2.2 eV too low. Three more were stopped unfinished.", "properties": {"electron barrier": {"bar": "missed, with an error in a change of substrate of 0.63 eV, against a bar of 0.40 and 1.31 for predicting no change", "least_change_taken_as_resolved": "0.65 eV"}, "hole barrier": {"bar": "missed, with an error in a change of substrate of 0.80 eV, against a bar of 0.40 and 1.71 for predicting no change", "least_change_taken_as_resolved": "0.8 eV"}}, "failed": {"a barrier's change between two metals on one substrate": "an error of 0.44 eV, against a bar of 0.40 and 0.38 for predicting no change", "work of separation": "an error in a change of 1.04 J/m², against a bar of 0.45 and 0.54 for predicting no change"}}, "known_limit": "Against measurements of liquid metals on crystals with a gap, this method's works of separation did worse than predicting no change. They are those of ideal, clean faces, and can be many times the measured ones, above all on diamond, SiC and nitrides. Our DFT code often warns that a k-mesh, which is shifted off Γ, lacks the crystal's symmetry. For 107 bulk crystals with that warning, the HSE06 gaps were within 0.1 eV of VASP's. Its effect on the slabs is untested.", "warnings": ["Nothing tests how far the two crystals would react in time, or whether this interface could be grown. Other faces, endings or oxygen contents can give very different values."], "caution": "Some of these results are doubtful; see the notes after them.", "substrate": {"formula": "Cu2ZnGeS4", "space_group": "I-42m", "lattice_lengths_A": [5.262, 5.262, 10.58], "face": "(110)", "cells_in_the_ending": 1, "outer_planes_before_relaxing": "CuS, ZnGeS₂ at 1.9 Å (the cut goes through a plane of Cu₂S₂, and leaves it partly filled, with CuS)", "on_the_relaxed_bare_face": "each element's outermost atom lies at a depth of 0.0 Å for S, 0.7 Å for Cu, 1.9 Å for Ge and 2.5 Å for Zn", "hse06_gap_eV": 1.66, "r2scan_rvv10_gap_without_spin_orbit_coupling_eV": 0.8, "spin_orbit_coupling_included": true, "bare_ionisation_energy_eV": 6.16, "bare_electron_affinity_eV": 4.5}, "film": {"formula": "TaSi2", "space_group": "P6_422", "lattice_lengths_A": [4.767, 4.767, 6.553], "face": "(10-10)", "cells_in_the_ending": 1, "outer_planes_before_relaxing": "Ta, Si₂ at 0.7 Å, Si at 1.3 Å, Ta₂ at 2.1 Å", "on_the_relaxed_bare_face": "each element's outermost atom lies at a depth of 0.0 Å for Ta and 0.3 Å for Si", "note": "The lattice lengths are the unstrained crystal's, and the bare levels the strained film's.", "bare_work_function_eV": 3.82}, "fit": "4 cells of TaSi₂(10-10) on 3 of Cu₂ZnGeS₄(110), with [0001] along [1-11], in 118.1 Å² and 252 atoms; the film is strained by −1.3% and −4.2% in the plane and +1.1% along its normal", "values": {"electron_barrier_eV": 0.4, "hole_barrier_eV": 1.26, "work_of_separation_J_per_m2": 1.86, "shortest_distance_across_A": 2.33, "interface_dipole_eV": -1.07}, "standard_errors": {}, "definitions": {"electron_barrier_eV": "The substrate's conduction edge less the Fermi level.", "hole_barrier_eV": "The Fermi level less the substrate's valence edge.", "work_of_separation_J_per_m2": "The energy to part the interface into two relaxed slabs, with the film still strained.", "shortest_distance_across_A": "The shortest distance between an atom of the substrate and one of the film.", "interface_dipole_eV": "How far joining raises the film's levels against the substrate's, from where a common vacuum level puts them."}, "search": ["the learned potential PET-MAD, with D3's dispersion, relaxed 32 placings of 2 pairs of endings, and has a work of separation of 2.04 J/m² for this one", "Cu₂ZnGeS₄ ends, before relaxing and in one cell of its face, in CuS, ZnGeS₂ at 1.9 Å (the cut goes through a plane of Cu₂S₂, and leaves it partly filled, with CuS)", "TaSi₂ ends, before relaxing and in one cell of its face, in Ta, Si₂ at 0.7 Å, Si at 1.3 Å, Ta₂ at 2.1 Å", "TaSi₂ is chiral, and the search may have laid it in either hand"], "other_endings": ["in the same DFT with TaSi₂ ending in Si₂, Si at 0.7 Å, Ta₂ at 1.4 Å, Si at 2.2 Å, which ranks 0.62 J/m² behind: electron barrier 0.79 eV, hole barrier 0.87 eV, dipole −0.65 eV and work of separation 1.25 J/m², with a bare work function of 4.64 eV for TaSi₂ and Si–S nearest across (its joined cell's furthest atom, of S, moved 0.84 Å)"], "bonding": "shortest distance across 2.33 Å (Si–Cu, the film's atom first); contacts within 1.17 times their covalent radii and 0.7 Å of both atoms' shortest: Si–Cu 5.1 per nm² at 2.33–2.70 Å, Si–Zn 0.8 per nm² at 2.46 Å, Ta–S 7.6 per nm² at 2.51–3.01 Å, Ta–Cu 3.4 per nm² at 2.66–2.73 Å", "structure": {"cell_A": [[6.468, 0.0, 0.0], [-0.091, 18.261, 0.0], [0.0, 0.0, 48.0]], "symbols": "Cu S Zn Ge S S S Cu Cu S Zn Ge S S S Cu Cu S Zn Ge S S S Cu Cu S Zn Ge S S S Cu Cu S Zn Ge S S S Cu Cu S Zn Ge S S S Cu Cu S Zn Ge S S S Cu Cu S Zn Ge S S S Cu Cu S Zn Ge S S S Cu Cu S Zn Ge S S S Cu Cu S Zn Ge S S S Cu Cu S Zn Ge S S S Cu Cu S Zn Ge S S S Cu Cu S Zn Ge S S S Cu Cu S Zn Ge S S S Cu Cu S Zn Ge S S S Cu Cu S Zn Ge S S S Cu Cu S Zn Ge S S S Cu Si Si Si Ta Ta Si Si Si Ta Si Si Si Ta Ta Si Si Si Ta Si Si Si Ta Ta Si Si Si Ta Si Si Si Ta Ta Si Si Si Ta Si Si Si Ta Ta Si Si Si Ta Si Si Si Ta Ta Si Si Si Ta Si Si Si Ta Ta Si Si Si Ta Si Si Si Ta Ta Si Si Si Ta Si Si Si Ta Ta Si Si Si Ta Si Si Si Ta Ta Si Si Si Ta Si Si Si Ta Ta Si Si Si Ta Si Si Si Ta Ta Si Si Si Ta", "substrate_atoms": 144, "positions_from_the_learned_potential_A": [[5.69, 3.65, 7.26], [5.23, 5.56, 6.53], [1.93, 3.35, 9.02], [4.29, 6.0, 8.42], [2.1, 5.49, 8.37], [6.45, 2.22, 8.62], [5.36, 5.36, 10.34], [1.1, 5.99, 10.33], [5.36, 3.1, 10.44], [3.25, 2.24, 10.51], [4.28, 6.09, 12.28], [2.14, 3.04, 12.28], [0.0, 2.34, 12.28], [2.08, 5.29, 12.28], [3.24, 2.27, 14.09], [5.37, 3.04, 14.15], [1.05, 6.09, 14.15], [5.38, 5.31, 14.2], [2.14, 3.04, 16.01], [4.28, 6.09, 16.01], [2.14, 5.39, 16.01], [6.41, 2.25, 16.01], [5.38, 5.31, 17.81], [1.05, 6.09, 17.87], [5.37, 3.04, 17.87], [3.24, 2.27, 17.92], [4.28, 6.09, 19.73], [2.14, 3.04, 19.73], [0.0, 2.34, 19.73], [2.08, 5.29, 19.73], [3.24, 2.27, 21.53], [5.37, 3.04, 21.59], [1.05, 6.09, 21.59], [5.38, 5.31, 21.64], [2.14, 3.04, 23.45], [4.27, 6.1, 23.4], [2.15, 5.39, 23.43], [6.38, 2.26, 23.5], [5.43, 5.28, 25.11], [1.04, 6.18, 25.28], [5.32, 2.98, 25.41], [3.18, 2.23, 25.37], [6.21, 0.25, 26.79], [2.25, 2.88, 27.35], [6.33, 2.42, 27.39], [2.2, 5.19, 26.98], [5.48, 5.31, 28.62], [3.1, 2.15, 29.37], [3.51, 9.74, 7.26], [3.05, 11.65, 6.53], [6.21, 9.44, 9.02], [2.1, 12.09, 8.42], [6.39, 11.57, 8.37], [4.26, 8.31, 8.62], [3.18, 11.45, 10.34], [5.38, 12.07, 10.33], [3.18, 9.19, 10.44], [1.07, 8.33, 10.51], [2.1, 12.17, 12.28], [-0.05, 9.13, 12.28], [4.28, 8.43, 12.28], [6.36, 11.38, 12.28], [1.06, 8.36, 14.09], [3.19, 9.13, 14.15], [5.33, 12.17, 14.15], [3.2, 11.4, 14.2], [-0.05, 9.13, 16.01], [2.1, 12.17, 16.01], [-0.04, 11.47, 16.01], [4.22, 8.34, 16.01], [3.2, 11.4, 17.81], [5.33, 12.17, 17.87], [3.19, 9.13, 17.87], [1.06, 8.36, 17.92], [2.1, 12.17, 19.73], [-0.05, 9.13, 19.73], [4.28, 8.43, 19.73], [6.36, 11.38, 19.73], [1.06, 8.36, 21.53], [3.19, 9.13, 21.59], [5.33, 12.17, 21.59], [3.2, 11.4, 21.64], [6.37, 9.16, 23.35], [2.09, 12.15, 23.48], [6.39, 11.49, 23.49], [4.18, 8.35, 23.5], [3.12, 11.42, 25.37], [5.26, 12.18, 25.35], [3.18, 9.13, 25.4], [1.02, 8.44, 25.24], [4.26, 6.14, 26.85], [6.34, 9.28, 26.98], [4.31, 8.43, 27.38], [6.17, 11.54, 27.36], [1.08, 8.57, 28.69], [0.97, 6.35, 28.31], [1.32, 15.83, 7.26], [0.86, 17.74, 6.53], [4.03, 15.53, 9.02], [-0.08, 18.18, 8.42], [4.2, 17.66, 8.37], [2.07, 14.39, 8.62], [0.99, 17.54, 10.34], [3.19, 18.16, 10.33], [0.99, 15.27, 10.44], [5.35, 14.41, 10.51], [-0.09, 18.26, 12.28], [4.24, 15.22, 12.28], [2.1, 14.52, 12.28], [4.17, 17.47, 12.28], [5.34, 14.44, 14.09], [1.0, 15.22, 14.15], [3.14, 18.26, 14.15], [1.01, 17.49, 14.2], [4.24, 15.22, 16.01], [-0.09, 18.26, 16.01], [4.24, 17.56, 16.01], [2.03, 14.42, 16.01], [1.01, 17.49, 17.81], [3.14, 18.26, 17.87], [1.0, 15.22, 17.87], [5.34, 14.44, 17.92], [-0.09, 18.26, 19.73], [4.24, 15.22, 19.73], [2.1, 14.52, 19.73], [4.17, 17.47, 19.73], [5.34, 14.44, 21.53], [1.0, 15.22, 21.59], [3.14, 18.26, 21.59], [1.01, 17.49, 21.64], [4.18, 15.27, 23.32], [0.02, 0.02, 23.44], [4.24, 17.59, 23.53], [2.02, 14.42, 23.47], [1.05, 17.53, 25.29], [3.26, 18.24, 25.49], [1.03, 15.25, 25.33], [5.4, 14.44, 25.09], [2.04, 12.2, 27.33], [4.28, 15.11, 26.87], [2.15, 14.6, 27.25], [4.31, 17.31, 27.48], [5.59, 14.44, 28.55], [2.74, 14.41, 29.58], [0.97, 6.23, 41.46], [3.59, 4.3, 41.47], [5.5, 7.55, 40.95], [1.24, 4.06, 40.21], [3.31, 6.47, 40.2], [5.51, 5.26, 39.6], [3.36, 4.21, 38.78], [1.19, 6.32, 38.78], [5.52, 2.98, 38.13], [1.2, 4.16, 37.49], [3.36, 6.37, 37.49], [5.51, 5.26, 36.85], [1.22, 6.41, 36.08], [3.34, 4.12, 36.08], [5.52, 2.98, 35.35], [3.36, 6.45, 34.68], [1.2, 4.07, 34.67], [5.51, 5.26, 34.05], [1.19, 6.45, 33.39], [3.38, 4.05, 33.38], [5.5, 7.56, 32.71], [1.21, 4.11, 32.0], [3.35, 6.37, 32.05], [5.52, 5.27, 31.3], [3.42, 4.12, 30.68], [1.21, 6.38, 30.73], [5.59, 3.11, 29.84], [0.95, 10.8, 41.46], [3.56, 8.87, 41.47], [5.48, 12.11, 40.95], [1.22, 8.62, 40.21], [3.29, 11.04, 40.2], [5.49, 9.83, 39.6], [3.34, 8.77, 38.78], [1.17, 10.89, 38.78], [5.5, 7.55, 38.13], [1.17, 8.72, 37.49], [3.34, 10.94, 37.49], [5.49, 9.83, 36.85], [1.19, 10.97, 36.08], [3.32, 8.69, 36.08], [5.5, 7.56, 35.35], [3.33, 11.02, 34.64], [1.19, 8.65, 34.66], [5.5, 9.84, 34.02], [1.17, 11.04, 33.33], [3.36, 8.64, 33.37], [5.49, 12.1, 32.63], [1.19, 8.71, 32.01], [3.31, 10.91, 31.93], [5.45, 9.82, 31.0], [3.38, 8.53, 30.64], [1.07, 10.98, 30.58], [5.58, 7.48, 29.9], [0.93, 15.36, 41.46], [3.54, 13.44, 41.47], [5.46, 16.68, 40.95], [1.2, 13.19, 40.21], [3.27, 15.6, 40.2], [5.47, 14.39, 39.6], [3.32, 13.34, 38.78], [1.15, 15.45, 38.78], [5.48, 12.11, 38.13], [1.15, 13.29, 37.49], [3.32, 15.5, 37.49], [5.47, 14.39, 36.85], [1.17, 15.54, 36.08], [3.3, 13.25, 36.08], [5.48, 12.12, 35.32], [3.3, 15.58, 34.65], [1.18, 13.22, 34.61], [5.46, 14.39, 34.01], [1.12, 15.59, 33.33], [3.36, 13.2, 33.26], [5.41, 16.71, 32.7], [1.22, 13.27, 31.91], [3.29, 15.56, 31.97], [5.46, 14.34, 31.29], [2.9, 12.07, 29.61], [1.02, 15.64, 30.62], [5.44, 12.19, 29.84], [1.0, 1.67, 41.46], [3.52, 18.0, 41.47], [5.52, 2.98, 40.95], [1.18, 17.75, 40.21], [3.34, 1.91, 40.2], [5.53, 0.7, 39.6], [3.3, 17.9, 38.78], [1.21, 1.76, 38.78], [5.45, 16.68, 38.13], [1.13, 17.85, 37.49], [3.38, 1.81, 37.49], [5.54, 0.7, 36.85], [1.24, 1.84, 36.08], [3.27, 17.82, 36.08], [5.44, 16.67, 35.34], [3.37, 1.88, 34.67], [1.13, 17.77, 34.66], [5.52, 0.7, 34.04], [1.21, 1.87, 33.35], [3.27, 17.79, 33.34], [5.54, 2.95, 32.7], [1.08, 17.84, 31.97], [3.38, 1.83, 31.99], [5.49, 0.68, 30.85], [3.16, 17.86, 30.54], [1.15, 1.86, 30.62], [5.19, 16.52, 29.93]], "relaxed_positions_A": [[5.69, 3.65, 7.26], [5.23, 5.56, 6.53], [1.93, 3.35, 9.02], [4.29, 6.0, 8.42], [2.1, 5.49, 8.37], [6.45, 2.22, 8.62], [5.36, 5.36, 10.34], [1.1, 5.99, 10.33], [5.36, 3.1, 10.44], [3.25, 2.24, 10.51], [4.28, 6.09, 12.28], [2.14, 3.04, 12.28], [0.0, 2.34, 12.28], [2.08, 5.29, 12.28], [3.24, 2.27, 14.09], [5.37, 3.04, 14.15], [1.05, 6.09, 14.15], [5.38, 5.31, 14.2], [2.14, 3.04, 16.01], [4.28, 6.09, 16.01], [2.14, 5.39, 16.01], [6.41, 2.25, 16.01], [5.38, 5.31, 17.81], [1.05, 6.09, 17.87], [5.37, 3.04, 17.87], [3.24, 2.27, 17.92], [4.28, 6.09, 19.73], [2.14, 3.04, 19.73], [0.0, 2.34, 19.73], [2.08, 5.29, 19.73], [3.24, 2.27, 21.53], [5.37, 3.04, 21.59], [1.05, 6.09, 21.59], [5.38, 5.31, 21.64], [2.14, 3.03, 23.47], [4.27, 6.1, 23.41], [2.14, 5.38, 23.43], [6.38, 2.26, 23.5], [5.42, 5.28, 25.12], [1.04, 6.14, 25.28], [5.34, 3.0, 25.42], [3.19, 2.25, 25.37], [6.22, 0.25, 26.82], [2.27, 2.86, 27.4], [6.36, 2.43, 27.38], [2.18, 5.18, 27.0], [5.48, 5.33, 28.63], [3.23, 2.03, 29.34], [3.51, 9.74, 7.26], [3.05, 11.65, 6.53], [6.21, 9.44, 9.02], [2.1, 12.09, 8.42], [6.39, 11.57, 8.37], [4.26, 8.31, 8.62], [3.18, 11.45, 10.34], [5.38, 12.07, 10.33], [3.18, 9.19, 10.44], [1.07, 8.33, 10.51], [2.1, 12.17, 12.28], [-0.05, 9.13, 12.28], [4.28, 8.43, 12.28], [6.36, 11.38, 12.28], [1.06, 8.36, 14.09], [3.19, 9.13, 14.15], [5.33, 12.17, 14.15], [3.2, 11.4, 14.2], [-0.05, 9.13, 16.01], [2.1, 12.17, 16.01], [-0.04, 11.47, 16.01], [4.22, 8.34, 16.01], [3.2, 11.4, 17.81], [5.33, 12.17, 17.87], [3.19, 9.13, 17.87], [1.06, 8.36, 17.92], [2.1, 12.17, 19.73], [-0.05, 9.13, 19.73], [4.28, 8.43, 19.73], [6.36, 11.38, 19.73], [1.06, 8.36, 21.53], [3.19, 9.13, 21.59], [5.33, 12.17, 21.59], [3.2, 11.4, 21.64], [6.37, 9.15, 23.37], [2.09, 12.15, 23.49], [6.4, 11.48, 23.47], [4.18, 8.35, 23.5], [3.12, 11.41, 25.36], [5.27, 12.17, 25.34], [3.17, 9.12, 25.42], [1.01, 8.41, 25.26], [4.24, 6.14, 26.88], [6.33, 9.29, 27.0], [4.29, 8.44, 27.37], [6.17, 11.54, 27.33], [1.08, 8.63, 28.73], [1.01, 6.36, 28.39], [1.32, 15.83, 7.26], [0.86, 17.74, 6.53], [4.03, 15.53, 9.02], [-0.08, 18.18, 8.42], [4.2, 17.66, 8.37], [2.07, 14.39, 8.62], [0.99, 17.54, 10.34], [3.19, 18.16, 10.33], [0.99, 15.27, 10.44], [5.35, 14.41, 10.51], [-0.09, 18.26, 12.28], [4.24, 15.22, 12.28], [2.1, 14.52, 12.28], [4.17, 17.47, 12.28], [5.34, 14.44, 14.09], [1.0, 15.22, 14.15], [3.14, 18.26, 14.15], [1.01, 17.49, 14.2], [4.24, 15.22, 16.01], [-0.09, 18.26, 16.01], [4.24, 17.56, 16.01], [2.03, 14.42, 16.01], [1.01, 17.49, 17.81], [3.14, 18.26, 17.87], [1.0, 15.22, 17.87], [5.34, 14.44, 17.92], [-0.09, 18.26, 19.73], [4.24, 15.22, 19.73], [2.1, 14.52, 19.73], [4.17, 17.47, 19.73], [5.34, 14.44, 21.53], [1.0, 15.22, 21.59], [3.14, 18.26, 21.59], [1.01, 17.49, 21.64], [4.17, 15.28, 23.32], [0.02, 0.02, 23.45], [4.24, 17.6, 23.52], [2.02, 14.42, 23.45], [1.04, 17.52, 25.29], [3.25, 18.26, 25.5], [1.03, 15.25, 25.32], [5.39, 14.42, 25.07], [2.05, 12.17, 27.38], [4.27, 15.1, 26.84], [2.14, 14.58, 27.21], [4.28, 17.31, 27.43], [5.54, 14.44, 28.55], [2.79, 14.47, 29.63], [0.97, 6.23, 41.58], [3.58, 4.3, 41.58], [5.5, 7.54, 41.06], [1.24, 4.05, 40.32], [3.31, 6.47, 40.32], [5.51, 5.26, 39.72], [3.36, 4.2, 38.89], [1.19, 6.32, 38.89], [5.52, 2.98, 38.24], [1.19, 4.15, 37.6], [3.36, 6.37, 37.6], [5.51, 5.26, 36.96], [1.21, 6.4, 36.19], [3.34, 4.12, 36.19], [5.52, 2.98, 35.42], [3.34, 6.44, 34.76], [1.22, 4.07, 34.73], [5.51, 5.26, 34.1], [1.19, 6.46, 33.46], [3.39, 4.03, 33.44], [5.5, 7.56, 32.77], [1.23, 4.11, 32.04], [3.34, 6.36, 32.06], [5.53, 5.26, 31.33], [3.45, 4.03, 30.69], [1.18, 6.43, 30.78], [5.63, 3.12, 29.86], [0.95, 10.79, 41.58], [3.56, 8.87, 41.58], [5.48, 12.11, 41.06], [1.22, 8.62, 40.32], [3.29, 11.03, 40.32], [5.49, 9.82, 39.72], [3.34, 8.77, 38.89], [1.17, 10.88, 38.89], [5.5, 7.54, 38.24], [1.17, 8.72, 37.6], [3.34, 10.93, 37.6], [5.49, 9.83, 36.96], [1.19, 10.97, 36.19], [3.32, 8.68, 36.19], [5.5, 7.55, 35.43], [3.32, 11.02, 34.73], [1.19, 8.65, 34.74], [5.49, 9.84, 34.07], [1.16, 11.06, 33.43], [3.35, 8.62, 33.44], [5.47, 12.11, 32.67], [1.18, 8.74, 32.06], [3.29, 10.89, 31.98], [5.44, 9.82, 31.05], [3.39, 8.54, 30.69], [1.03, 10.99, 30.58], [5.58, 7.49, 29.92], [0.93, 15.36, 41.58], [3.54, 13.43, 41.58], [5.45, 16.67, 41.06], [1.2, 13.18, 40.32], [3.26, 15.6, 40.32], [5.46, 14.39, 39.72], [3.32, 13.33, 38.89], [1.14, 15.45, 38.89], [5.47, 12.11, 38.24], [1.15, 13.28, 37.6], [3.31, 15.5, 37.6], [5.47, 14.39, 36.96], [1.17, 15.53, 36.19], [3.29, 13.25, 36.19], [5.48, 12.12, 35.41], [3.29, 15.57, 34.73], [1.18, 13.22, 34.7], [5.46, 14.39, 34.09], [1.12, 15.59, 33.42], [3.34, 13.19, 33.35], [5.43, 16.69, 32.74], [1.22, 13.28, 31.97], [3.28, 15.54, 32.02], [5.48, 14.35, 31.33], [2.84, 12.14, 29.7], [1.05, 15.66, 30.65], [5.41, 12.23, 29.88], [0.99, 1.66, 41.58], [3.52, 18.0, 41.58], [5.52, 2.98, 41.06], [1.17, 17.75, 40.32], [3.33, 1.9, 40.32], [5.53, 0.69, 39.72], [3.29, 17.9, 38.89], [1.21, 1.75, 38.89], [5.45, 16.67, 38.24], [1.13, 17.85, 37.6], [3.38, 1.8, 37.6], [5.53, 0.7, 36.96], [1.24, 1.84, 36.19], [3.27, 17.81, 36.19], [5.45, 16.67, 35.42], [3.37, 1.87, 34.76], [1.14, 17.77, 34.74], [5.53, 0.69, 34.1], [1.22, 1.88, 33.42], [3.28, 17.76, 33.42], [5.55, 2.95, 32.73], [1.11, 17.84, 32.02], [3.41, 1.78, 32.05], [5.51, 0.68, 30.85], [3.19, 17.87, 30.53], [1.23, 1.88, 30.59], [5.2, 16.51, 29.94]], "largest_force_eV_per_A": 0.069}, "notes_on_the_results": {"warnings": ["Cu₂ZnGeS₄'s bare levels, and so the dipole, are those of its partly filled plane, and may be far from a real surface's. So may the line-up, where the crystals hardly bond.", "The joined cell has rearranged, moving an atom of S in Cu₂ZnGeS₄ by 3.8 Å and an atom of Si in TaSi₂ by 1.5 Å, and another search could end elsewhere.", "The crystals have begun to react or mix, and the values include that. These atoms have lost at least half of their shortest bonds to their own crystal, and are bonded to the other: 1 S of Cu₂ZnGeS₄ (from Ge to Ta), 2 Cu of Cu₂ZnGeS₄ (from S to Si) and 1 S of Cu₂ZnGeS₄ (from Cu to Ta)."]}, "run_times": ["structure search with the learned potential PET-MAD and D3 (252 atoms): 721 s on 16 vCPUs (AMD EPYC).", "r²SCAN+rVV10 potentials and edges of a bulk crystal in our DFT code (8 atoms): 7 s on 16 vCPUs (AMD EPYC).", "HSE06 band edges of a bulk crystal in our DFT code (8 atoms): 18 s on 16 vCPUs (AMD EPYC).", "r²SCAN+rVV10 relaxation of a slab in our DFT code, 2 runs (252 atoms): 580 to 1,012 s each on 60 vCPUs (AMD EPYC, Intel Xeon).", "r²SCAN+rVV10 single point of a slab in our DFT code, 2 runs (252 atoms): 630 to 829 s each on 60 vCPUs (Intel Xeon).", "r²SCAN+rVV10 relaxation of a slab in our DFT code, 3 runs (108 to 144 atoms): 180 to 251 s each on 16 vCPUs (AMD EPYC, Intel Xeon).", "r²SCAN+rVV10 single point of a slab in our DFT code, 3 runs (108 to 144 atoms): 104 to 246 s each on 16 vCPUs (AMD EPYC, Intel Xeon)."]}